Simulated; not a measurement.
{"material": "I-42d AgGaSe₂(101) on I4/m Ga₂Te₅(100)", "family": "junctions of semiconductors and insulators", "design": {"substrate": "Ga2Te5", "film": "AgGaSe2", "fit": 1}, "method": "One abrupt interface between two stoichiometric slabs in vacuum, at 0 K, with the film strained to the substrate. Indices are on the axes of each space group's standard setting. Each crystal was relaxed beforehand in r²SCAN+rVV10 in VASP. The learned potential PET-MAD ranked its faces and endings, and with D3 chose the arrangement, and but for magnetic metals and some other magnets set the film's thinning and inner displacements and each slab's far face, which DFT holds as they are. r²SCAN+rVV10 in our DFT code (PAW, 480 eV, dipole correction) relaxed up to 6 Å on each side of the interface, and the same atoms of each slab alone, for up to three pairs of endings. The values are those of the pair with the highest work of separation less the cost of its two cuts, which is the potential's less what the bare slabs gain in DFT. Band edges are those of the unstrained bulk crystals in HSE06, plus any spin–orbit shift from r²SCAN in VASP, lined up by the atoms' potentials in each slab's middle, and followed to the interface along any field there.", "check_against_measurements": {"summary": "The valence offsets were compared with published measurements on 103 pairs, whatever face was measured, and the conduction offsets on 40, many of them derived from measured gaps. They were 0.91 and 0.93 eV off (root mean square). Half of the valence offsets were within 0.38 eV, but 19 missed by over 1 eV, and the worst by 3.9 eV. Sorted afterwards, those with a face that is said to be made neutral by a partly filled plane, or with a warning of a field, did no better than predicting no change, and those with a gap of over 6 eV were about 1.2 eV off. The work and the dipole are unchecked. About a fifth of the library was added after this comparison: most of its magnets, ordered alloys and semimetals, every crystal of over 24 atoms, and those with Pr, Nd or a noble gas.", "properties": {"valence offset": {"bar": "missed, with a mean error in a change of 0.92 eV, against a bar of 0.35 and 1.76 for predicting no change", "least_change_taken_as_resolved": "0.95 eV"}, "conduction offset": {"bar": "missed, with a mean error in a change of 0.70 eV, against a bar of 0.35 and 1.42 for predicting no change", "least_change_taken_as_resolved": "0.95 eV"}}}, "known_limit": "Our DFT code often warns that a k-mesh, which is shifted off Γ, lacks the crystal's symmetry. For 107 bulk crystals with that warning, the HSE06 gaps were within 0.1 eV of VASP's. Its effect on the slabs is untested.", "warnings": ["Nothing tests how far the two crystals would react in time, or whether this interface could be grown. Other faces, endings or oxygen contents can give very different values."], "caution": "Some of these results are doubtful; see the notes after them.", "substrate": {"formula": "Ga2Te5", "space_group": "I4/m", "lattice_lengths_A": [8.016, 8.016, 6.861], "face": "(100)", "cells_in_the_ending": 1, "outer_planes_before_relaxing": "Te₂, Ga₂Te at 1.5 Å, Te₂ at 2.9 Å", "on_the_relaxed_bare_face": "each element's outermost atom lies at a depth of 0.0 Å for Te and 1.4 Å for Ga", "hse06_gap_eV": 1.5, "r2scan_rvv10_gap_without_spin_orbit_coupling_eV": 1.18, "spin_orbit_coupling_included": true, "bare_ionisation_energy_eV": 5.89, "bare_electron_affinity_eV": 4.4}, "film": {"formula": "AgGaSe2", "space_group": "I-42d", "lattice_lengths_A": [5.982, 5.982, 10.955], "face": "(101)", "cells_in_the_ending": 1, "outer_planes_before_relaxing": "Ag, Se at 0.7 Å, Ag at 1.3 Å, Se at 2.1 Å", "on_the_relaxed_bare_face": "each element's outermost atom lies at a depth of 0.0 Å for Se, 0.5 Å for Ag and 2.2 Å for Ga", "note": "The lattice lengths are the unstrained crystal's, and the bare levels the strained film's.", "hse06_gap_eV": 1.39, "r2scan_rvv10_gap_without_spin_orbit_coupling_eV": 0.83, "spin_orbit_coupling_included": true, "bare_ionisation_energy_eV": 5.77, "bare_electron_affinity_eV": 4.38}, "fit": "3 cells of AgGaSe₂(101) on 2 of Ga₂Te₅(100), with [11-1] along [001], in 110.0 Å² and 204 atoms; the film is strained by +1.7% and −3.4% in the plane and +1.3% along its normal", "values": {"valence_offset_eV": 0.33, "conduction_offset_eV": 0.23, "work_of_separation_J_per_m2": 0.4, "shortest_distance_across_A": 2.74, "interface_dipole_eV": 0.2, "alignment": "staggered (type II), with the lower conduction edge in Ga₂Te₅ and the higher valence edge in AgGaSe₂"}, "standard_errors": {}, "definitions": {"valence_offset_eV": "The film's valence edge less the substrate's.", "conduction_offset_eV": "The film's conduction edge less the substrate's.", "work_of_separation_J_per_m2": "The energy to part the interface into two relaxed slabs, with the film still strained.", "shortest_distance_across_A": "The shortest distance between an atom of the substrate and one of the film.", "interface_dipole_eV": "How far joining raises the film's levels against the substrate's, from where a common vacuum level puts them."}, "search": ["the learned potential PET-MAD, with D3's dispersion, relaxed 32 placings of 2 pairs of endings, and has a work of separation of 0.42 J/m² for this one", "Ga₂Te₅ ends, before relaxing and in one cell of its face, in Te₂, Ga₂Te at 1.5 Å, Te₂ at 2.9 Å", "AgGaSe₂ ends, before relaxing and in one cell of its face, in Ag, Se at 0.7 Å, Ag at 1.3 Å, Se at 2.1 Å"], "other_endings": ["in the same DFT with AgGaSe₂ ending in Se, Ga at 0.5 Å, Se at 1.2 Å, Ga at 1.8 Å, which ranks 0.11 J/m² behind: valence offset +0.37 eV, conduction offset +0.26 eV, dipole +0.46 eV and work of separation 0.32 J/m², with a bare ionisation energy of 5.98 eV for AgGaSe₂ and Ga–Te nearest across (its joined cell's furthest atom, of Ga, moved 0.95 Å)"], "bonding": "shortest distance across 2.74 Å (Ag–Te, the film's atom first); contacts within 1.17 times their covalent radii and 0.7 Å of both atoms' shortest: Ag–Te 4.5 per nm² at 2.74–3.07 Å", "structure": {"cell_A": [[6.861, 0.0, 0.0], [0.0, 16.032, 0.0], [0.0, 0.0, 64.0]], "symbols": "Te Te Ga Ga Te Te Te Te Te Ga Ga Te Te Te Te Te Ga Ga Te Te Te Te Te Ga Ga Te Te Te Te Te Ga Ga Te Te Te Te Te Ga Ga Te Te Te Te Te Ga Ga Te Te Te Te Te Ga Ga Te Te Te Te Te Ga Ga Te Te Te Te Te Ga Ga Te Te Te Te Te Ga Ga Te Te Te Te Te Ga Ga Te Te Te Se Ga Se Ga Se Ag Se Ag Se Ga Se Ga Se Ag Se Ag Se Ga Se Ga Se Ag Se Ag Se Ga Se Ga Se Ag Se Ag Se Ga Se Ga Se Ag Se Ag Se Ga Se Ga Se Ag Se Ag Se Ga Se Ga Se Ag Se Ag Se Ga Se Ga Se Ag Se Ag Se Ga Se Ga Se Ag Se Ag Se Ga Se Ga Se Ag Se Ag Se Ga Se Ga Se Ag Se Ag Se Ga Se Ga Se Ag Se Ag Se Ga Se Ga Se Ag Se Ag Se Ga Se Ga Se Ag Se Ag Se Ga Se Ga Se Ag Se Ag", "substrate_atoms": 84, "positions_from_the_learned_potential_A": [[3.43, 1.29, 7.19], [6.86, 6.47, 7.11], [1.67, 15.85, 8.52], [5.19, 15.85, 8.52], [3.43, 3.82, 8.79], [6.86, 1.38, 9.9], [3.43, 6.61, 10.11], [6.86, 5.33, 11.06], [3.43, 2.45, 11.21], [5.15, 4.01, 12.55], [1.72, 4.01, 12.55], [0.0, 0.0, 12.55], [3.43, 5.49, 13.92], [0.0, 2.64, 14.04], [3.43, 1.36, 15.08], [0.0, 6.53, 15.2], [1.72, 0.0, 16.56], [5.15, 0.0, 16.56], [3.43, 4.01, 16.56], [0.0, 1.48, 17.92], [3.43, 6.65, 18.05], [0.0, 5.37, 19.08], [3.43, 2.52, 19.21], [5.15, 4.01, 20.57], [1.72, 4.01, 20.57], [0.0, 0.0, 20.57], [3.43, 5.49, 21.93], [0.0, 2.64, 22.05], [3.43, 1.36, 23.09], [0.0, 6.53, 23.21], [1.72, 0.0, 24.58], [5.15, 0.0, 24.58], [3.43, 4.01, 24.58], [6.85, 1.56, 25.93], [3.43, 6.69, 26.06], [6.77, 5.45, 27.09], [3.36, 2.62, 27.33], [5.01, 4.21, 28.66], [1.64, 4.15, 28.64], [0.0, 0.19, 28.36], [3.26, 5.84, 29.78], [6.76, 2.66, 30.0], [3.43, 9.3, 7.19], [6.86, 14.49, 7.11], [1.67, 7.83, 8.52], [5.19, 7.83, 8.52], [3.43, 11.84, 8.79], [6.86, 9.4, 9.9], [3.43, 14.63, 10.11], [6.86, 13.35, 11.06], [3.43, 10.47, 11.21], [5.15, 12.02, 12.55], [1.72, 12.02, 12.55], [0.0, 8.02, 12.55], [3.43, 13.51, 13.92], [0.0, 10.66, 14.04], [3.43, 9.38, 15.08], [0.0, 14.55, 15.2], [1.72, 8.02, 16.56], [5.15, 8.02, 16.56], [3.43, 12.02, 16.56], [0.0, 9.5, 17.92], [3.43, 14.67, 18.05], [0.0, 13.39, 19.08], [3.43, 10.54, 19.21], [5.15, 12.02, 20.57], [1.72, 12.02, 20.57], [0.0, 8.02, 20.57], [3.43, 13.51, 21.93], [0.0, 10.66, 22.05], [3.43, 9.38, 23.09], [0.0, 14.55, 23.21], [1.72, 8.02, 24.58], [5.15, 8.02, 24.58], [3.43, 12.02, 24.58], [0.01, 9.52, 25.99], [3.44, 14.72, 26.06], [0.11, 13.36, 26.84], [3.5, 10.59, 27.25], [5.22, 12.24, 28.43], [1.82, 12.24, 28.49], [0.03, 8.15, 28.43], [3.55, 13.82, 29.65], [0.08, 10.88, 29.97], [0.92, 5.99, 56.89], [2.11, 7.64, 55.79], [6.74, 2.33, 56.12], [0.93, 4.31, 55.2], [0.96, 9.24, 54.5], [4.46, 6.21, 53.96], [6.81, 5.24, 53.17], [1.11, 7.49, 52.55], [5.85, 1.78, 51.66], [0.08, 3.89, 51.19], [0.08, 8.88, 50.52], [3.57, 5.53, 49.84], [5.85, 4.98, 49.34], [0.18, 7.18, 48.53], [2.63, 6.5, 47.85], [6.04, 3.44, 47.23], [6.18, 8.35, 46.34], [2.71, 5.11, 45.87], [4.99, 4.77, 45.2], [6.2, 6.76, 44.53], [1.62, 6.21, 44.02], [5.1, 3.06, 43.21], [0.68, 2.39, 42.53], [1.81, 4.67, 41.91], [4.24, 4.24, 41.02], [5.34, 6.34, 40.55], [0.76, 5.99, 39.88], [1.96, 7.99, 39.21], [6.53, 2.09, 38.71], [0.86, 4.29, 37.9], [1.02, 8.96, 37.21], [4.44, 5.88, 36.63], [0.02, 5.51, 35.78], [1.07, 7.59, 35.24], [5.75, 2.1, 34.54], [0.15, 4.15, 33.83], [6.85, 8.74, 33.45], [6.1, 0.0, 33.14], [6.5, 5.31, 31.85], [1.6, 7.18, 31.86], [5.49, 11.33, 56.89], [6.69, 12.99, 55.79], [4.45, 7.67, 56.12], [5.5, 9.65, 55.2], [5.53, 14.59, 54.5], [2.17, 11.55, 53.96], [4.52, 10.58, 53.17], [5.68, 12.83, 52.55], [3.56, 7.13, 51.66], [4.66, 9.23, 51.19], [4.65, 14.23, 50.52], [1.28, 10.88, 49.84], [3.56, 10.32, 49.34], [4.76, 12.52, 48.53], [0.34, 11.85, 47.85], [3.75, 8.79, 47.23], [3.9, 13.7, 46.34], [0.42, 10.46, 45.87], [2.71, 10.11, 45.2], [3.91, 12.1, 44.53], [6.19, 11.55, 44.02], [2.81, 8.41, 43.21], [5.25, 7.73, 42.53], [6.38, 10.02, 41.91], [1.95, 9.58, 41.02], [3.05, 11.68, 40.55], [5.33, 11.34, 39.88], [6.53, 13.33, 39.21], [4.24, 7.43, 38.71], [5.44, 9.63, 37.9], [5.59, 14.3, 37.21], [2.15, 11.24, 36.6], [4.53, 10.73, 35.69], [5.61, 12.85, 35.25], [3.36, 7.11, 34.6], [4.49, 9.13, 33.83], [4.51, 13.92, 33.39], [3.96, 5.59, 32.49], [3.49, 9.47, 31.7], [3.96, 11.98, 31.65], [3.21, 0.64, 56.89], [4.4, 2.3, 55.79], [2.16, 13.01, 56.12], [3.21, 14.99, 55.2], [3.25, 3.9, 54.5], [6.74, 0.86, 53.96], [2.24, 15.93, 53.17], [3.4, 2.14, 52.55], [1.27, 12.47, 51.66], [2.37, 14.57, 51.19], [2.37, 3.54, 50.52], [5.86, 0.19, 49.84], [1.28, 15.67, 49.34], [2.47, 1.83, 48.53], [4.91, 1.16, 47.85], [1.47, 14.13, 47.23], [1.61, 3.01, 46.34], [5.0, 15.8, 45.87], [0.42, 15.45, 45.2], [1.62, 1.42, 44.53], [3.9, 0.86, 44.02], [0.52, 13.75, 43.21], [2.96, 13.07, 42.53], [4.09, 15.36, 41.91], [6.52, 14.93, 41.02], [0.76, 1.0, 40.55], [3.05, 0.65, 39.88], [4.25, 2.64, 39.21], [1.96, 12.78, 38.71], [3.15, 14.98, 37.9], [3.3, 3.61, 37.21], [6.73, 0.57, 36.52], [2.34, 0.13, 35.68], [3.44, 2.24, 35.23], [1.06, 12.54, 34.59], [2.2, 14.55, 33.83], [2.45, 3.45, 33.4], [1.42, 10.87, 32.62], [1.18, 15.06, 31.74], [1.7, 1.42, 32.13]], "relaxed_positions_A": [[3.43, 1.29, 7.19], [6.86, 6.47, 7.11], [1.67, 15.85, 8.52], [5.19, 15.85, 8.52], [3.43, 3.82, 8.79], [6.86, 1.38, 9.9], [3.43, 6.61, 10.11], [6.86, 5.33, 11.06], [3.43, 2.45, 11.21], [5.15, 4.01, 12.55], [1.72, 4.01, 12.55], [0.0, 0.0, 12.55], [3.43, 5.49, 13.92], [0.0, 2.64, 14.04], [3.43, 1.36, 15.08], [0.0, 6.53, 15.2], [1.72, 0.0, 16.56], [5.15, 0.0, 16.56], [3.43, 4.01, 16.56], [0.0, 1.48, 17.92], [3.43, 6.65, 18.05], [0.0, 5.37, 19.08], [3.43, 2.52, 19.21], [5.15, 4.01, 20.57], [1.72, 4.01, 20.57], [0.0, 0.0, 20.57], [3.43, 5.49, 21.93], [0.0, 2.64, 22.05], [3.43, 1.36, 23.09], [0.0, 6.53, 23.21], [1.72, 0.0, 24.58], [5.15, 0.0, 24.58], [3.43, 4.01, 24.58], [6.85, 1.56, 25.93], [3.42, 6.66, 26.04], [6.77, 5.45, 27.1], [3.35, 2.62, 27.31], [4.99, 4.22, 28.64], [1.64, 4.17, 28.64], [0.02, 0.32, 28.4], [3.27, 5.85, 29.79], [6.74, 2.72, 30.06], [3.43, 9.3, 7.19], [6.86, 14.49, 7.11], [1.67, 7.83, 8.52], [5.19, 7.83, 8.52], [3.43, 11.84, 8.79], [6.86, 9.4, 9.9], [3.43, 14.63, 10.11], [6.86, 13.35, 11.06], [3.43, 10.47, 11.21], [5.15, 12.02, 12.55], [1.72, 12.02, 12.55], [0.0, 8.02, 12.55], [3.43, 13.51, 13.92], [0.0, 10.66, 14.04], [3.43, 9.38, 15.08], [0.0, 14.55, 15.2], [1.72, 8.02, 16.56], [5.15, 8.02, 16.56], [3.43, 12.02, 16.56], [0.0, 9.5, 17.92], [3.43, 14.67, 18.05], [0.0, 13.39, 19.08], [3.43, 10.54, 19.21], [5.15, 12.02, 20.57], [1.72, 12.02, 20.57], [0.0, 8.02, 20.57], [3.43, 13.51, 21.93], [0.0, 10.66, 22.05], [3.43, 9.38, 23.09], [0.0, 14.55, 23.21], [1.72, 8.02, 24.58], [5.15, 8.02, 24.58], [3.43, 12.02, 24.58], [0.01, 9.51, 26.01], [3.44, 14.7, 26.04], [0.11, 13.3, 26.78], [3.49, 10.58, 27.22], [5.23, 12.24, 28.41], [1.82, 12.25, 28.48], [0.02, 8.2, 28.47], [3.57, 13.82, 29.64], [0.08, 10.87, 29.97], [0.93, 5.97, 56.89], [2.12, 7.62, 55.79], [6.75, 2.31, 56.12], [0.94, 4.29, 55.2], [0.97, 9.22, 54.5], [4.46, 6.19, 53.96], [6.82, 5.22, 53.17], [1.12, 7.47, 52.55], [5.85, 1.76, 51.66], [0.09, 3.86, 51.19], [0.09, 8.86, 50.52], [3.58, 5.51, 49.85], [5.86, 4.96, 49.34], [0.19, 7.16, 48.53], [2.63, 6.48, 47.85], [6.05, 3.42, 47.23], [6.19, 8.33, 46.34], [2.72, 5.09, 45.87], [5.0, 4.75, 45.2], [6.2, 6.74, 44.53], [1.62, 6.19, 44.02], [5.11, 3.04, 43.21], [0.69, 2.37, 42.53], [1.82, 4.65, 41.91], [4.25, 4.22, 41.02], [5.35, 6.32, 40.55], [0.77, 5.97, 39.88], [1.97, 7.97, 39.21], [6.54, 2.07, 38.71], [0.87, 4.27, 37.9], [1.03, 8.94, 37.21], [4.42, 5.87, 36.62], [0.01, 5.5, 35.78], [1.07, 7.59, 35.23], [5.77, 2.06, 34.52], [0.15, 4.11, 33.85], [6.85, 8.69, 33.41], [6.07, -0.01, 33.1], [6.48, 5.25, 31.84], [1.62, 7.11, 31.89], [5.5, 11.31, 56.89], [6.7, 12.97, 55.79], [4.46, 7.65, 56.12], [5.51, 9.63, 55.2], [5.54, 14.57, 54.5], [2.18, 11.53, 53.96], [4.53, 10.56, 53.17], [5.69, 12.81, 52.55], [3.57, 7.11, 51.66], [4.67, 9.21, 51.19], [4.66, 14.21, 50.52], [1.29, 10.86, 49.85], [3.57, 10.3, 49.34], [4.77, 12.5, 48.53], [0.35, 11.83, 47.85], [3.76, 8.77, 47.23], [3.91, 13.68, 46.34], [0.43, 10.44, 45.87], [2.72, 10.09, 45.2], [3.92, 12.08, 44.53], [6.2, 11.53, 44.02], [2.82, 8.39, 43.21], [5.26, 7.71, 42.53], [6.39, 9.99, 41.91], [1.96, 9.56, 41.02], [3.06, 11.66, 40.55], [5.34, 11.32, 39.88], [6.54, 13.31, 39.21], [4.25, 7.41, 38.71], [5.44, 9.61, 37.9], [5.6, 14.28, 37.21], [2.14, 11.23, 36.6], [4.53, 10.71, 35.68], [5.61, 12.83, 35.26], [3.36, 7.12, 34.57], [4.49, 9.14, 33.8], [4.52, 13.9, 33.41], [3.94, 5.56, 32.49], [3.5, 9.48, 31.68], [3.89, 12.0, 31.67], [3.21, 0.62, 56.89], [4.41, 2.28, 55.79], [2.17, 12.99, 56.12], [3.22, 14.97, 55.2], [3.25, 3.88, 54.5], [6.75, 0.84, 53.96], [2.25, 15.91, 53.17], [3.4, 2.12, 52.55], [1.28, 12.45, 51.66], [2.38, 14.55, 51.19], [2.38, 3.52, 50.52], [5.87, 0.17, 49.85], [1.29, 15.65, 49.34], [2.48, 1.81, 48.53], [4.92, 1.14, 47.85], [1.48, 14.11, 47.23], [1.62, 2.99, 46.34], [5.01, 15.78, 45.87], [0.43, 15.43, 45.2], [1.63, 1.4, 44.53], [3.91, 0.84, 44.02], [0.53, 13.73, 43.21], [2.97, 13.05, 42.53], [4.1, 15.34, 41.91], [6.53, 14.91, 41.02], [0.77, 0.98, 40.55], [3.05, 0.63, 39.88], [4.26, 2.62, 39.21], [1.96, 12.76, 38.71], [3.16, 14.96, 37.9], [3.31, 3.59, 37.21], [6.74, 0.55, 36.53], [2.35, 0.11, 35.67], [3.46, 2.22, 35.23], [1.06, 12.53, 34.59], [2.21, 14.54, 33.83], [2.46, 3.43, 33.4], [1.44, 10.84, 32.68], [1.17, 15.05, 31.74], [1.71, 1.4, 32.14]], "largest_force_eV_per_A": 0.016}, "notes_on_the_results": {"warnings": ["The joined cell has rearranged, moving an atom of Ag in AgGaSe₂ by 1.5 Å, and another search could end elsewhere."]}, "run_times": ["structure search with the learned potential PET-MAD and D3 (204 atoms): 351 s on 16 vCPUs (Intel Xeon).", "r²SCAN+rVV10 potentials and edges of a bulk crystal in our DFT code, 2 runs (7 to 8 atoms): 7 s each on 16 vCPUs (Intel Xeon).", "HSE06 band edges of a bulk crystal in our DFT code, 2 runs (7 to 8 atoms): 8 to 15 s each on 16 vCPUs (AMD EPYC).", "r²SCAN+rVV10 relaxation of a slab in our DFT code, 5 runs (84 to 204 atoms): 113 to 1,073 s each on 16 vCPUs (Intel Xeon).", "r²SCAN+rVV10 single point of a slab in our DFT code, 2 runs (204 atoms): 246 to 248 s each on 60 vCPUs (Intel Xeon).", "r²SCAN+rVV10 single point of a slab in our DFT code, 3 runs (84 to 120 atoms): 91 to 264 s each on 16 vCPUs (Intel Xeon)."]}